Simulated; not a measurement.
{"formula": "K2VS3", "space_group": "P-1", "property": "band gap", "method": {"name": "HSE06, without phonons or spin–orbit coupling, but for the values that name the coupling", "program": "dft", "known_error": "We have no test on such crystals, and in our tests on other compounds of early transition metals HSE06 was usually wider than the measured gap, mostly an edge of absorption, by 0.4 to 1.0 eV."}, "notes": ["Coordinates of k are in the reciprocal axes of the conventional cell."], "structure": {"cell": {"a": 6.672, "b": 7.056, "c": 8.107, "alpha": 73.81, "beta": 68.84, "gamma": 66.21}, "sites": [["K", "2i", 0.086, 0.1911, 0.1426], ["K", "2i", 0.343, 0.5605, 0.3091], ["V", "2i", 0.3761, 0.0517, 0.6695], ["S", "2i", 0.1612, 0.3645, 0.7224], ["S", "2i", 0.275, 0.9438, 0.4875], ["S", "2i", 0.3893, 0.8243, 0.9077]], "relaxed_in": "r²SCAN+rVV10", "starting_structure": "a guess, made by putting other elements into another crystal's structure, and relaxing or resizing it with learned potentials"}, "values": {"band_gap_eV": 2.05, "gap_type": "indirect", "valence_top_at": "zone-boundary point k = (0.5, 0.5, 0.5)", "conduction_bottom_at": "Γ", "least_direct_gap_eV": 2.17, "least_direct_gap_at": "zone-boundary point k = (0.5, 0, 0.5)", "band_gap_with_spin_orbit_eV": 2.05}, "ground_state": {"method": "r²SCAN+rVV10", "program": "dft", "energy_above_hull_meV_per_atom": 2, "band_gap_eV": 0.9, "magnetic_order": "none"}, "notes_on_the_results": {"notes": ["Spin–orbit coupling doesn't change the gap in r²SCAN on this structure, and so is taken not to change HSE06's."]}, "run_times": {"this_property": ["HSE06 single point with band energies (12 atoms, 48 k-points, bands at 5 k-points): 25 s on 32 vCPUs (Intel Xeon).", "r²SCAN single point (12 atoms, 36 k-points): 10 s on 4 vCPUs (Intel Xeon).", "r²SCAN single point (12 atoms, 120 k-points): 12 s on 16 vCPUs (Intel Xeon).", "r²SCAN single point with band energies, 2 runs (12 atoms, 80 k-points): 5 s (bands at 45 k-points) and 16 s (bands at 202 k-points) on 16 vCPUs.", "r²SCAN+SOC single point with band energies (12 atoms, 48 k-points, with a search for the band edges over many further k-points): 8 s on 16 vCPUs (AMD EPYC).", "Together these used 25 vCPU-minutes.", "Of these, the runs added for a study of the band edges with spin–orbit coupling (methods run: r²SCAN, r²SCAN+SOC) used 12 vCPU-minutes.", "A calculation may also rest on runs that weren't added for it."]}}